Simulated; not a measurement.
{"series": "Clusters of 2 atoms on fluorinated α-Al₂O₃(0001), with 15.3 bridging F per nm²", "what_changes": "the metal", "about": "These values are gathered from the members' own records, and the series may have further members that aren't given here. A pair of members is compared in the methods that have both. The methods disagree on it if two put it in opposite orders, each by more than any stated margin, and it's otherwise too close to tell if one is within that margin. Signs are counted likewise. A percentage is null where the mean size is within the margin. Agreement between methods doesn't show that they're right.", "quantities": [{"quantity": "heaped less flat, for the whole cluster (positive if flat is lower), in eV", "methods_and_checks": ["Slab DFT in our DFT code, on the lowest flat and heaped clusters that a search with learned potentials and DFT found. Each semilocal method relaxed those, and any hybrid's or VASP's values are single points. A positive binding is a gain. One that breaks or much stretches a bond of the slab counts as reacted, and is used only where no other was found, or where most clusters react. A cluster is heaped if an atom sits on top of others, or stands over 1.2 Å above one and clearly further from the slab, so an upright one counts. Any other is called flat, and can be tilted, puckered or even three-dimensional. Either may be a saddle. This method missed our own marks against measurements. In r²SCAN+rVV10, dimers' binding on metals had a median error of 47% (0.09 eV; always guessing the measured median gives 34%), too strong in 6 of 14, with the right sign in 10 of 11 changes over 0.1 eV. Lone atoms' binding, nearly all on metals, had a median error of 26% (0.53 eV; always guessing the measured median gives 15%), too strong in 21 of 26, with the right sign in 48 of 62 changes over 0.1 eV. Whether the flat cluster of six is the lower gave the observed wetting in 50 of 59 pairs, and wrongly said 'wets' in 9 and 'does not wet' in 0, while guessing that metals alone are wetted gets 50. No nitride, silica or passivated face was among these. The search can miss a form's lowest cluster, and the slab, its mesh or a sheet's cell can be too small. A search of twice the effort from another seed, on 25 random pairs whose surface mostly stays intact, ended over 0.1 eV lower for 8 of 129 structures and as much higher for 1 (by at most 1.2 eV, or 11% of that one's binding against free atoms). It found 6 forms that the first hadn't, and missed 3. With a denser mesh (and a metal one layer thicker) or a wider sheet, the binding per atom of 12 clusters of four against free atoms moved by at most 0.09 eV (2%). Heaped less flat moved by at most 0.11 eV (10% of its mean size), but for one case whose new search missed the lowest heap, by 2.0 eV."], "members": [{"member": "Cu", "r²SCAN+rVV10": -0.16, "PBEsol": -0.11, "rev-vdW-DF2": -0.05, "HSE06+D3(BJ)": -0.02}, {"member": "Ir", "r²SCAN+rVV10": -0.16, "PBEsol": -0.17, "rev-vdW-DF2": -0.1, "HSE06+D3(BJ)": -0.06}, {"member": "Mo", "r²SCAN+rVV10": 0.01, "PBEsol": 0.0, "rev-vdW-DF2": 0.01, "HSE06+D3(BJ)": 0.03}, {"member": "Rh", "note": "Its flat form's atoms differ in height by 1.1 Å, so that form isn't a level layer.", "r²SCAN+rVV10": -0.06, "PBEsol": -0.05, "rev-vdW-DF2": -0.02, "HSE06+D3(BJ)": 0.02}, {"member": "Ru", "r²SCAN+rVV10": -0.07, "PBEsol": -0.03, "rev-vdW-DF2": -0.01, "HSE06+D3(BJ)": 0.0}, {"member": "W", "note": "Its flat form's atoms differ in height by 1.0 Å, so that form isn't a level layer.", "r²SCAN+rVV10": 0.0, "PBEsol": 0.0, "rev-vdW-DF2": 0.01, "HSE06+D3(BJ)": 0.02}], "agreement": {"margin": 0.05, "all methods": {"on_each_member's_sign": {"agree": 1, "disagree": 0, "too_close_to_tell": 5}, "on_each_pair's_order": {"agree": 4, "disagree": 0, "too_close_to_tell": 11}}, "PBEsol against r²SCAN+rVV10": {"on_each_member's_sign": {"agree": 2, "disagree": 0, "too_close_to_tell": 4}, "on_each_pair's_order": {"agree": 8, "disagree": 0, "too_close_to_tell": 7}, "mean_difference": 0.0133, "mean_absolute_difference_as_percent_of_the_mean_size": 26.1, "mean_absolute_difference_in_changes_between_members_as_percent_of_their_mean_size": 34.3}, "rev-vdW-DF2 against r²SCAN+rVV10": {"on_each_member's_sign": {"agree": 1, "disagree": 0, "too_close_to_tell": 5}, "on_each_pair's_order": {"agree": 6, "disagree": 0, "too_close_to_tell": 9}, "mean_difference": 0.0467, "mean_absolute_difference_as_percent_of_the_mean_size": 60.9, "mean_absolute_difference_in_changes_between_members_as_percent_of_their_mean_size": 53.7}, "HSE06+D3(BJ) against r²SCAN+rVV10": {"on_each_member's_sign": {"agree": 1, "disagree": 0, "too_close_to_tell": 5}, "on_each_pair's_order": {"agree": 4, "disagree": 0, "too_close_to_tell": 11}, "mean_difference": 0.0717, "mean_absolute_difference_as_percent_of_the_mean_size": 93.5, "mean_absolute_difference_in_changes_between_members_as_percent_of_their_mean_size": 63.4}}}, {"quantity": "binding per atom, against lone adatoms, in eV", "methods_and_checks": ["Slab DFT in our DFT code, on the lowest flat and heaped clusters that a search with learned potentials and DFT found. Each semilocal method relaxed those, and any hybrid's or VASP's values are single points. A positive binding is a gain. One that breaks or much stretches a bond of the slab counts as reacted, and is used only where no other was found, or where most clusters react. A cluster is heaped if an atom sits on top of others, or stands over 1.2 Å above one and clearly further from the slab, so an upright one counts. Any other is called flat, and can be tilted, puckered or even three-dimensional. Either may be a saddle. This method missed our own marks against measurements. In r²SCAN+rVV10, dimers' binding on metals had a median error of 47% (0.09 eV; always guessing the measured median gives 34%), too strong in 6 of 14, with the right sign in 10 of 11 changes over 0.1 eV. Lone atoms' binding, nearly all on metals, had a median error of 26% (0.53 eV; always guessing the measured median gives 15%), too strong in 21 of 26, with the right sign in 48 of 62 changes over 0.1 eV. Whether the flat cluster of six is the lower gave the observed wetting in 50 of 59 pairs, and wrongly said 'wets' in 9 and 'does not wet' in 0, while guessing that metals alone are wetted gets 50. No nitride, silica or passivated face was among these. The search can miss a form's lowest cluster, and the slab, its mesh or a sheet's cell can be too small. A search of twice the effort from another seed, on 25 random pairs whose surface mostly stays intact, ended over 0.1 eV lower for 8 of 129 structures and as much higher for 1 (by at most 1.2 eV, or 11% of that one's binding against free atoms). It found 6 forms that the first hadn't, and missed 3. With a denser mesh (and a metal one layer thicker) or a wider sheet, the binding per atom of 12 clusters of four against free atoms moved by at most 0.09 eV (2%). Heaped less flat moved by at most 0.11 eV (10% of its mean size), but for one case whose new search missed the lowest heap, by 2.0 eV."], "members": [{"member": "Cu", "r²SCAN+rVV10": 1.18, "PBEsol": 1.28, "rev-vdW-DF2": 1.12, "HSE06+D3(BJ)": 0.9}, {"member": "Ir", "r²SCAN+rVV10": 2.03, "PBEsol": 2.74, "rev-vdW-DF2": 2.42, "HSE06+D3(BJ)": 1.63}, {"member": "Mo", "r²SCAN+rVV10": 1.28, "PBEsol": 2.33, "rev-vdW-DF2": 2.2, "HSE06+D3(BJ)": 1.14}, {"member": "Rh", "note": "Its flat form's atoms differ in height by 1.1 Å, so that form isn't a level layer.", "r²SCAN+rVV10": 1.24, "PBEsol": 1.96, "rev-vdW-DF2": 1.71, "HSE06+D3(BJ)": 0.77}, {"member": "Ru", "r²SCAN+rVV10": 1.4, "PBEsol": 2.24, "rev-vdW-DF2": 1.96, "HSE06+D3(BJ)": 0.91}, {"member": "W", "note": "Its flat form's atoms differ in height by 1.0 Å, so that form isn't a level layer.", "r²SCAN+rVV10": 1.88, "PBEsol": 2.69, "rev-vdW-DF2": 2.59, "HSE06+D3(BJ)": 1.68}], "agreement": {"margin": 0.04, "all methods": {"on_each_member's_sign": {"agree": 6, "disagree": 0}, "on_each_pair's_order": {"agree": 10, "disagree": 3, "too_close_to_tell": 2}}, "PBEsol against r²SCAN+rVV10": {"on_each_member's_sign": {"agree": 6, "disagree": 0}, "on_each_pair's_order": {"agree": 13, "disagree": 1, "too_close_to_tell": 1}, "mean_difference": 0.705, "mean_absolute_difference_as_percent_of_the_mean_size": 46.9, "mean_absolute_difference_in_changes_between_members_as_percent_of_their_mean_size": 83.1}, "rev-vdW-DF2 against r²SCAN+rVV10": {"on_each_member's_sign": {"agree": 6, "disagree": 0}, "on_each_pair's_order": {"agree": 12, "disagree": 2, "too_close_to_tell": 1}, "mean_difference": 0.498, "mean_absolute_difference_as_percent_of_the_mean_size": 34.5, "mean_absolute_difference_in_changes_between_members_as_percent_of_their_mean_size": 94.6}, "HSE06+D3(BJ) against r²SCAN+rVV10": {"on_each_member's_sign": {"agree": 6, "disagree": 0}, "on_each_pair's_order": {"agree": 10, "disagree": 3, "too_close_to_tell": 2}, "mean_difference": -0.33, "mean_absolute_difference_as_percent_of_the_mean_size": 22.0, "mean_absolute_difference_in_changes_between_members_as_percent_of_their_mean_size": 42.6}}}, {"quantity": "energy per atom over the bulk metal, in eV", "methods_and_checks": ["Slab DFT in our DFT code, on the lowest flat and heaped clusters that a search with learned potentials and DFT found. Each semilocal method relaxed those, and any hybrid's or VASP's values are single points. A positive binding is a gain. One that breaks or much stretches a bond of the slab counts as reacted, and is used only where no other was found, or where most clusters react. A cluster is heaped if an atom sits on top of others, or stands over 1.2 Å above one and clearly further from the slab, so an upright one counts. Any other is called flat, and can be tilted, puckered or even three-dimensional. Either may be a saddle. This method missed our own marks against measurements. In r²SCAN+rVV10, dimers' binding on metals had a median error of 47% (0.09 eV; always guessing the measured median gives 34%), too strong in 6 of 14, with the right sign in 10 of 11 changes over 0.1 eV. Lone atoms' binding, nearly all on metals, had a median error of 26% (0.53 eV; always guessing the measured median gives 15%), too strong in 21 of 26, with the right sign in 48 of 62 changes over 0.1 eV. Whether the flat cluster of six is the lower gave the observed wetting in 50 of 59 pairs, and wrongly said 'wets' in 9 and 'does not wet' in 0, while guessing that metals alone are wetted gets 50. No nitride, silica or passivated face was among these. The search can miss a form's lowest cluster, and the slab, its mesh or a sheet's cell can be too small. A search of twice the effort from another seed, on 25 random pairs whose surface mostly stays intact, ended over 0.1 eV lower for 8 of 129 structures and as much higher for 1 (by at most 1.2 eV, or 11% of that one's binding against free atoms). It found 6 forms that the first hadn't, and missed 3. With a denser mesh (and a metal one layer thicker) or a wider sheet, the binding per atom of 12 clusters of four against free atoms moved by at most 0.09 eV (2%). Heaped less flat moved by at most 0.11 eV (10% of its mean size), but for one case whose new search missed the lowest heap, by 2.0 eV."], "members": [{"member": "Cu", "r²SCAN+rVV10": 2.81, "PBEsol": 2.78, "rev-vdW-DF2": 2.38}, {"member": "Ir", "r²SCAN+rVV10": 5.29, "PBEsol": 5.59, "rev-vdW-DF2": 5.12}, {"member": "Mo", "r²SCAN+rVV10": 4.56, "PBEsol": 4.78, "rev-vdW-DF2": 4.41}, {"member": "Rh", "note": "Its flat form's atoms differ in height by 1.1 Å, so that form isn't a level layer.", "r²SCAN+rVV10": 4.35, "PBEsol": 4.7, "rev-vdW-DF2": 4.28}, {"member": "Ru", "r²SCAN+rVV10": 5.1, "PBEsol": 5.51, "rev-vdW-DF2": 5.07}, {"member": "W", "note": "Its flat form's atoms differ in height by 1.0 Å, so that form isn't a level layer.", "r²SCAN+rVV10": 6.31, "PBEsol": 6.44, "rev-vdW-DF2": 5.99}], "agreement": {"margin": 0.04, "all methods": {"on_each_member's_sign": {"agree": 6, "disagree": 0}, "on_each_pair's_order": {"agree": 15, "disagree": 0}}, "PBEsol against r²SCAN+rVV10": {"on_each_member's_sign": {"agree": 6, "disagree": 0}, "on_each_pair's_order": {"agree": 15, "disagree": 0}, "mean_difference": 0.23, "mean_absolute_difference_as_percent_of_the_mean_size": 5.1, "mean_absolute_difference_in_changes_between_members_as_percent_of_their_mean_size": 14.1}, "rev-vdW-DF2 against r²SCAN+rVV10": {"on_each_member's_sign": {"agree": 6, "disagree": 0}, "on_each_pair's_order": {"agree": 15, "disagree": 0}, "mean_difference": -0.195, "mean_absolute_difference_as_percent_of_the_mean_size": 4.1, "mean_absolute_difference_in_changes_between_members_as_percent_of_their_mean_size": 13.3}}}]}